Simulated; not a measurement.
{"material": "Fm-3m Fe₃Si(111) on P-3m1 SrMg₂Sb₂(0001)", "family": "metals on semiconductors and insulators", "design": {"substrate": "SrMg2Sb2", "film": "Fe3Si", "fit": 1}, "method": "One abrupt interface between two stoichiometric slabs in vacuum, at 0 K, with the film strained to the substrate. Indices are on the axes of each space group's standard setting. Each crystal was relaxed beforehand in r²SCAN+rVV10 in VASP. The learned potential PET-MAD ranked its faces and endings, and with D3 chose the arrangement, and but for magnetic metals and some other magnets set the film's thinning and inner displacements and each slab's far face, which DFT holds as they are. r²SCAN+rVV10 in our DFT code (PAW, 480 eV, dipole correction) relaxed up to 6 Å on each side of the interface, and the same atoms of each slab alone, for up to three pairs of endings. The values are those of the pair with the highest work of separation less the cost of its two cuts, which is the potential's less what the bare slabs gain in DFT. Band edges are those of the unstrained bulk crystals in HSE06, plus any spin–orbit shift from r²SCAN in VASP, lined up by the atoms' potentials in each slab's middle, and followed to the interface along any field there.", "check_against_measurements": {"summary": "The barriers were compared with published measurements on 249 pairs, whatever face was measured and with a pair's two barriers related by its measured gap, and were 0.45 eV off for electrons and 0.53 for holes (root mean square), with the largest misses on wide gaps. Their differences between two substrates under one metal beat predicting none, though for electrons only narrowly without the gaps of over 5 eV, but those between two metals on one substrate didn't: they were 0.44 eV off against 0.38, though 70% of those measured at 0.2 eV or more had the right sign. The works were compared with those of 62 pairs, mostly from liquid drops on ceramics or glass and then raised by 28% (the median by which the solid metals' calculated surface energies exceed their liquids' measured surface tensions), and were 0.76 J/m² too high on average, most of all on nitrides, SiC and diamond, and their differences were worse than predicting none (1.04 against 0.54 J/m²). The dipole is unchecked. Where two metals' barriers were calculated to differ by 0.65 eV or more, the measured difference was typically a third of that, so a ranking of metals is the calculation's, and may not hold in real contacts. The 25 electron barriers that were calculated at 0.6 eV or less, with 1.5 eV or more for holes, were 0.5 eV too low on average. About a fifth of the library was added after this comparison: most of its magnets, ordered alloys and semimetals, every crystal of over 24 atoms, and those with Pr, Nd or a noble gas. Eleven electron barriers with those metals, seven of them Cr's, were then 0.77 eV off, or 0.43 without Cr on BN, which was 2.2 eV too low. Three more were stopped unfinished.", "properties": {"electron barrier": {"bar": "missed, with an error in a change of substrate of 0.63 eV, against a bar of 0.40 and 1.31 for predicting no change", "least_change_taken_as_resolved": "0.65 eV"}, "hole barrier": {"bar": "missed, with an error in a change of substrate of 0.80 eV, against a bar of 0.40 and 1.71 for predicting no change", "least_change_taken_as_resolved": "0.8 eV"}}, "failed": {"a barrier's change between two metals on one substrate": "an error of 0.44 eV, against a bar of 0.40 and 0.38 for predicting no change", "work of separation": "an error in a change of 1.04 J/m², against a bar of 0.45 and 0.54 for predicting no change"}}, "known_limit": "Against measurements of liquid metals on crystals with a gap, this method's works of separation did worse than predicting no change. They are those of ideal, clean faces, and can be many times the measured ones, above all on diamond, SiC and nitrides.", "warnings": ["r²SCAN often makes a magnetic metal's moments too large, as it may Fe₃Si's.", "Nothing tests how far the two crystals would react in time, or whether this interface could be grown. Other faces, endings or oxygen contents can give very different values."], "caution": "Some of these results are doubtful; see the notes after them.", "substrate": {"formula": "SrMg2Sb2", "space_group": "P-3m1", "lattice_lengths_A": [4.714, 4.714, 7.824], "face": "(0001)", "cells_in_the_ending": 1, "outer_planes_before_relaxing": "Mg, Sb at 0.9 Å, Sr at 2.9 Å", "on_the_relaxed_bare_face": "each element's outermost atom lies at a depth of 0.0 Å for Mg, 0.6 Å for Sb and 2.7 Å for Sr", "hse06_gap_eV": 1.29, "r2scan_rvv10_gap_without_spin_orbit_coupling_eV": 1.3, "spin_orbit_coupling_included": true, "bare_ionisation_energy_eV": 4.08, "bare_electron_affinity_eV": 2.78}, "film": {"formula": "Fe3Si", "space_group": "Fm-3m", "lattice_lengths_A": [5.609, 5.609, 5.609], "face": "(111)", "cells_in_the_ending": 1, "outer_planes_before_relaxing": "Fe, Fe at 0.8 Å, Fe at 1.6 Å, Si at 2.4 Å", "on_the_relaxed_bare_face": "each element's outermost atom lies at a depth of 0.0 Å for Fe and 2.4 Å for Si", "note": "The lattice lengths are the unstrained crystal's, and the bare levels the strained film's.", "bare_work_function_eV": 3.8}, "fit": "4 cells of Fe₃Si(111) on 3 of SrMg₂Sb₂(0001), with [1-10] along [1-100], in 57.7 Å² and 109 atoms; the film is strained by +2.9% and +2.9% in the plane and −3.2% along its normal", "values": {"electron_barrier_eV": 0.59, "hole_barrier_eV": 0.71, "work_of_separation_J_per_m2": 2.05, "shortest_distance_across_A": 2.59, "interface_dipole_eV": 0.44}, "standard_errors": {}, "definitions": {"electron_barrier_eV": "The substrate's conduction edge less the Fermi level.", "hole_barrier_eV": "The Fermi level less the substrate's valence edge.", "work_of_separation_J_per_m2": "The energy to part the interface into two relaxed slabs, with the film still strained.", "shortest_distance_across_A": "The shortest distance between an atom of the substrate and one of the film.", "interface_dipole_eV": "How far joining raises the film's levels against the substrate's, from where a common vacuum level puts them."}, "search": ["the learned potential PET-MAD, with D3's dispersion, relaxed 30 placings of 3 pairs of endings, and has a work of separation of 2.30 J/m² for this one", "SrMg₂Sb₂ ends, before relaxing and in one cell of its face, in Mg, Sb at 0.9 Å, Sr at 2.9 Å", "Fe₃Si ends, before relaxing and in one cell of its face, in Fe, Fe at 0.8 Å, Fe at 1.6 Å, Si at 2.4 Å", "the potential has no spin, and was given Cr in place of Fe", "in the search, magnetic Fe₃Si kept its bulk's structure throughout"], "other_endings": ["in the same DFT with Fe₃Si ending in Fe, Fe at 0.8 Å, Si at 1.6 Å, Fe at 2.4 Å, which ranks 0.38 J/m² behind: electron barrier 0.44 eV, hole barrier 0.85 eV, dipole +1.06 eV and work of separation 1.83 J/m², with a bare work function of 4.29 eV for Fe₃Si and Fe–Mg nearest across (its joined cell's furthest atom, of Mg, moved 1.45 Å; less sure, for a rearranged joined cell)", "in the same DFT with Fe₃Si ending in Si, Fe at 0.8 Å, Fe at 1.6 Å, Fe at 2.4 Å, which ranks 0.89 J/m² behind: electron barrier 0.55 eV, hole barrier 0.74 eV, dipole +1.55 eV and work of separation 1.10 J/m², with a bare work function of 4.88 eV for Fe₃Si and Fe–Sb nearest across (its joined cell's furthest atom, of Sb, moved 1.38 Å; less sure, for a rearranged joined cell and the start of a reaction or of mixing)"], "bonding": "shortest distance across 2.59 Å (Fe–Mg, the film's atom first); contacts within 1.17 times their covalent radii and 0.7 Å of both atoms' shortest: Fe–Mg 34.6 per nm² at 2.59–3.17 Å, Fe–Sb 8.7 per nm² at 2.65–3.12 Å", "magnetism": ["bulk Fe₃Si is ferromagnetic, with 2.1 to 2.6 µB on Fe and 6.5 µB for each formula unit, which came lowest from 10 collinear starts in VASP's r²SCAN before it was relaxed, by 89 meV for each magnetic atom; longer and non-collinear orders weren't tried, and the real crystal's may differ", "in our DFT code's spheres, which differ from VASP's, its magnetic atoms nearest the interface have 2.6 to 2.9 µB on Fe, against 2.7 to 3.1 µB on Fe at the bare face; inside the slab they have 2.2 µB on Fe", "with spins started as in the bulk, the joined cell has 115.0 µB, and its parts 116.3"], "moments_of_the_structures_atoms_bohr_magnetons": [0.0, 0.0, 0.0, 0.0, 0.0, 0.0, 0.0, 0.0, 0.0, 0.0, 0.0, 0.0, 0.01, 0.01, -0.03, 0.0, 0.0, 0.0, 0.0, 0.0, 0.0, 0.0, 0.0, 0.0, 0.0, 0.0, 0.0, 0.01, 0.06, -0.03, 0.0, 0.0, 0.0, 0.0, 0.0, 0.0, 0.0, 0.0, 0.0, 0.0, 0.0, 0.0, 0.01, 0.0, -0.03, -0.12, 2.44, 2.73, 2.25, -0.08, 2.29, 2.69, 2.24, -0.08, 2.29, 2.7, 2.27, -0.07, 2.63, 2.7, 2.84, -0.12, 2.44, 2.73, 2.25, -0.08, 2.29, 2.69, 2.22, -0.08, 2.24, 2.67, 2.31, -0.07, 2.49, 2.71, 2.79, -0.13, 2.44, 2.73, 2.26, -0.08, 2.29, 2.68, 2.22, -0.08, 2.3, 2.67, 2.29, -0.08, 2.53, 2.7, 2.61, -0.12, 2.44, 2.74, 2.25, -0.08, 2.3, 2.69, 2.22, -0.08, 2.28, 2.67, 2.4, -0.07, 2.49, 2.9, 2.77], "structure": {"cell_A": [[0.0, 8.164, 0.0], [-7.07, -4.082, 0.0], [0.0, 0.0, 48.0]], "symbols": "Mg Sb Sr Sb Mg Mg Sb Sr Sb Mg Mg Sb Sr Sb Mg Mg Sb Sr Sb Mg Mg Sb Sr Sb Mg Mg Sb Sr Sb Mg Mg Sb Sr Sb Mg Mg Sb Sr Sb Mg Mg Sb Sr Sb Mg Si Fe Fe Fe Si Fe Fe Fe Si Fe Fe Fe Si Fe Fe Fe Si Fe Fe Fe Si Fe Fe Fe Si Fe Fe Fe Si Fe Fe Fe Si Fe Fe Fe Si Fe Fe Fe Si Fe Fe Fe Si Fe Fe Fe Si Fe Fe Fe Si Fe Fe Fe Si Fe Fe Fe Si Fe Fe Fe", "substrate_atoms": 45, "positions_from_the_learned_potential_A": [[-2.36, 1.36, 6.9], [-4.72, 2.72, 7.46], [-4.71, 0.0, 9.57], [-2.36, 1.36, 11.56], [-4.71, 2.72, 12.45], [-2.36, 1.36, 14.46], [-4.71, 2.72, 15.35], [-4.71, 0.0, 17.37], [-2.36, 1.36, 19.38], [-4.71, 2.72, 20.28], [-2.36, 1.36, 22.28], [-4.71, 2.72, 23.18], [-5.0, 0.0, 25.29], [-2.4, 1.34, 26.54], [-3.78, 3.02, 28.2], [-4.72, -2.72, 6.9], [-0.0, 2.72, 7.46], [-7.07, -4.08, 9.57], [-4.71, -2.72, 11.56], [-0.0, 2.72, 12.45], [-4.71, -2.72, 14.46], [-0.0, 2.72, 15.35], [0.0, 0.0, 17.37], [-4.71, -2.72, 19.38], [-0.0, 2.72, 20.28], [-4.71, -2.72, 22.28], [-0.0, 2.72, 23.18], [-6.95, 4.02, 25.04], [-4.76, -2.69, 27.37], [-0.27, 1.11, 28.25], [-0.0, 5.45, 6.9], [-2.36, -1.36, 7.46], [-2.35, 4.08, 9.57], [-7.07, 1.36, 11.56], [-2.36, 6.8, 12.45], [-7.07, 1.36, 14.46], [-2.36, 6.8, 15.35], [-2.36, 4.08, 17.37], [-7.07, 1.36, 19.38], [-2.36, 6.8, 20.28], [-7.07, 1.36, 22.28], [-2.36, 6.8, 23.18], [-2.34, 4.23, 25.16], [-0.17, 5.16, 27.96], [-2.49, -1.09, 27.67], [-6.09, -0.98, 41.1], [-0.2, 5.14, 40.31], [-1.38, 3.1, 39.53], [-6.09, -0.98, 38.75], [-0.2, 5.14, 37.96], [-1.38, 3.1, 37.18], [-6.09, -0.98, 36.4], [-0.2, 5.14, 35.61], [-1.38, 3.1, 34.83], [-6.09, -0.98, 34.05], [-0.2, 5.14, 33.26], [-1.38, 3.1, 32.48], [-6.09, -0.98, 31.7], [-0.2, 5.14, 30.91], [-1.38, 3.1, 30.13], [-6.09, -0.98, 29.35], [-6.09, 3.1, 41.1], [-0.2, 1.06, 40.31], [-1.38, 7.19, 39.53], [-6.09, 3.1, 38.75], [-0.2, 1.06, 37.96], [-1.38, 7.19, 37.18], [-6.09, 3.1, 36.4], [-0.2, 1.06, 35.61], [-1.38, 7.19, 34.83], [-6.09, 3.1, 34.05], [-0.2, 1.06, 33.26], [-1.38, 7.19, 32.48], [-6.09, 3.1, 31.7], [-0.2, 1.06, 30.91], [-1.38, 7.19, 30.13], [-6.09, 3.1, 29.35], [-2.56, 1.06, 41.1], [-3.74, 3.1, 40.31], [-4.91, 1.06, 39.53], [-2.56, 1.06, 38.75], [-3.74, 3.1, 37.96], [-4.91, 1.06, 37.18], [-2.56, 1.06, 36.4], [-3.74, 3.1, 35.61], [-4.91, 1.06, 34.83], [-2.56, 1.06, 34.05], [-3.74, 3.1, 33.26], [-4.91, 1.06, 32.48], [-2.56, 1.06, 31.7], [-3.74, 3.1, 30.91], [-4.91, 1.06, 30.13], [-2.56, 1.06, 29.35], [-2.56, 5.14, 41.1], [-3.74, -0.98, 40.31], [-4.91, 5.14, 39.53], [-2.56, 5.14, 38.75], [-3.74, -0.98, 37.96], [-4.91, 5.14, 37.18], [-2.56, 5.14, 36.4], [-3.74, -0.98, 35.61], [-4.91, 5.14, 34.83], [-2.56, 5.14, 34.05], [-3.74, -0.98, 33.26], [-4.91, 5.14, 32.48], [-2.56, 5.14, 31.7], [-3.74, -0.98, 30.91], [-4.91, 5.14, 30.13], [-2.56, 5.14, 29.35]], "relaxed_positions_A": [[-2.36, 1.36, 6.9], [-4.72, 2.72, 7.46], [-4.71, 0.0, 9.57], [-2.36, 1.36, 11.56], [-4.71, 2.72, 12.45], [-2.36, 1.36, 14.46], [-4.71, 2.72, 15.35], [-4.71, 0.0, 17.37], [-2.36, 1.36, 19.38], [-4.71, 2.72, 20.28], [-2.36, 1.36, 22.28], [-4.71, 2.72, 23.18], [-4.83, 0.03, 25.22], [-2.35, 1.33, 26.93], [-3.6, 3.31, 28.48], [-4.72, -2.72, 6.9], [-0.0, 2.72, 7.46], [-7.07, -4.08, 9.57], [-4.71, -2.72, 11.56], [0.0, 2.72, 12.45], [-4.71, -2.72, 14.46], [0.0, 2.72, 15.35], [0.0, 0.0, 17.37], [-4.71, -2.72, 19.38], [0.0, 2.72, 20.28], [-4.71, -2.72, 22.28], [0.0, 2.72, 23.18], [-7.05, 3.98, 25.16], [-4.72, -2.74, 27.06], [-0.0, 1.35, 28.5], [-0.0, 5.45, 6.9], [-2.36, -1.36, 7.46], [-2.35, 4.08, 9.57], [-7.07, 1.36, 11.56], [-2.36, 6.8, 12.45], [-7.07, 1.36, 14.46], [-2.36, 6.8, 15.35], [-2.36, 4.08, 17.37], [-7.07, 1.36, 19.38], [-2.36, 6.8, 20.28], [-7.07, 1.36, 22.28], [-2.36, 6.8, 23.18], [-2.27, 4.15, 25.2], [0.02, 5.42, 27.72], [-3.32, -0.83, 28.47], [-5.85, -0.86, 41.46], [0.04, 5.27, 40.68], [-1.14, 3.22, 39.9], [-5.85, -0.86, 39.11], [0.04, 5.27, 38.33], [-1.14, 3.22, 37.55], [-5.85, -0.86, 36.76], [0.04, 5.27, 35.98], [-1.14, 3.22, 35.2], [-5.85, -0.84, 34.34], [0.04, 5.31, 33.59], [-1.13, 3.28, 32.83], [-5.85, -0.8, 31.96], [0.05, 5.36, 31.08], [-1.17, 3.21, 30.51], [-6.03, -0.36, 29.56], [-5.85, 3.22, 41.46], [0.04, 1.18, 40.68], [-1.14, 7.31, 39.9], [-5.85, 3.22, 39.11], [0.04, 1.18, 38.33], [-1.14, 7.31, 37.55], [-5.85, 3.22, 36.76], [0.04, 1.18, 35.98], [-1.14, 7.31, 35.2], [-5.85, 3.26, 34.36], [0.05, 1.22, 33.58], [-1.15, 7.37, 32.83], [-5.84, 3.31, 32.01], [0.1, 1.25, 31.12], [-1.23, 7.51, 30.5], [-6.11, 2.96, 29.62], [-2.32, 1.18, 41.46], [-3.49, 3.22, 40.68], [-4.67, 1.18, 39.9], [-2.32, 1.18, 39.11], [-3.49, 3.22, 38.33], [-4.67, 1.18, 37.55], [-2.32, 1.18, 36.76], [-3.49, 3.22, 35.98], [-4.67, 1.18, 35.2], [-2.32, 1.21, 34.35], [-3.5, 3.28, 33.58], [-4.67, 1.23, 32.83], [-2.31, 1.28, 32.01], [-3.52, 3.38, 31.11], [-4.56, 1.29, 30.52], [-2.34, 1.31, 29.62], [-2.32, 5.27, 41.46], [-3.49, -0.86, 40.68], [-4.67, 5.27, 39.9], [-2.32, 5.27, 39.11], [-3.49, -0.86, 38.33], [-4.67, 5.27, 37.55], [-2.32, 5.27, 36.76], [-3.49, -0.86, 35.98], [-4.67, 5.27, 35.2], [-2.33, 5.3, 34.35], [-3.5, -0.83, 33.58], [-4.67, 5.32, 32.7], [-2.32, 5.35, 31.97], [-3.54, -0.8, 31.1], [-4.68, 5.38, 30.18], [-1.85, 5.31, 29.6]], "largest_force_eV_per_A": 0.078}, "notes_on_the_results": {"warnings": ["The joined cell has rearranged, moving an atom of Mg in SrMg₂Sb₂ by 1.4 Å, and another search could end elsewhere.", "The crystals have begun to react or mix, and the values include that. These atoms have lost at least half of their shortest bonds to their own crystal, and are bonded to the other: 1 Sb of SrMg₂Sb₂ (from Mg to Fe)."]}, "run_times": ["structure search with the learned potential PET-MAD and D3 (109 atoms): 83 s on 16 vCPUs (AMD EPYC).", "r²SCAN+rVV10 potentials and edges of a bulk crystal in our DFT code (5 atoms): 6 s on 16 vCPUs (AMD EPYC).", "HSE06 band edges of a bulk crystal in our DFT code (5 atoms): 12 s on 16 vCPUs (AMD EPYC).", "r²SCAN+rVV10 relaxation of a slab in our DFT code, 8 runs (45 to 109 atoms): 35 to 3,063 s each on 16 vCPUs (Intel Xeon).", "r²SCAN+rVV10 single point of a slab in our DFT code, 6 runs (64 to 109 atoms): 104 to 2,380 s each on 60 vCPUs (AMD EPYC, Intel Xeon).", "r²SCAN+rVV10 single point of a slab in our DFT code (45 atoms): 107 s on 16 vCPUs (Intel Xeon)."]}